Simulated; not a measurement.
{"formula": "Ti3AsTe3", "space_group": "P6_3/m", "property": "Bader charges", "method": {"name": "r²SCAN+rVV10, with Bader's analysis of the density", "program": "our DFT code", "known_error": "In our tests on over 100 crystals, our DFT code's and VASP's mean charges of an element differed by 0.01 e in the median, and by about 0.3 e at most, in perchlorates, where our DFT code's match a calculation with all the electrons."}, "notes": ["A Bader charge is not an oxidation state: in a salt it's usually smaller, and in an alloy it also counts how the atoms share the space.", "Our own script averages the atoms' charges, and gives any maximum of the density on a bond between two like atoms of a non-metal or metalloid to those atoms.", "Electrons between the atoms, as in an electride, count as an atom's unless the density has a maximum there.", "The values leave out spin–orbit coupling."], "caution": "The crystal's structure or ground state is in some doubt; see the notes after the results.", "values": {"mean_charges_e": {"Ti": 1.4, "As": -1.46, "Te": -0.92}, "mean_basin_volumes_Å3": {"Ti": 11.0, "As": 24.9, "Te": 36.4}}, "structure": {"cell": {"a": 10.418, "c": 3.71}, "sites": [["Ti", "6h", 0.5037, 0.1448, 0.25], ["As", "2c", "1/3", "2/3", 0.25], ["Te", "6h", 0.3427, 0.2991, 0.25]], "relaxed_in": "r²SCAN+rVV10", "starting_structure": "a guess, made by putting other elements into another crystal's structure, and relaxing or resizing it with learned potentials"}, "ground_state": {"method": "r²SCAN+rVV10", "program": "our DFT code", "energy_above_hull_meV_per_atom": 1, "magnetic_order": "ferromagnetic", "kind_of_order_is_decided_in_this_method": false}, "notes_on_the_results": {"notes": ["The basins leave out 4% of the cell, where the density is under 0.001 electrons per bohr³.", "The remaining notes are on the crystal's structure and ground state.", "The magnetic order is undecided, since the lowest states are too close to rank with confidence. DFT often gives a metal weak moments that the real one lacks, so this one's may not be real.", "In its magnetic order, a distortion strains the crystal by up to 0.5% and shifts atoms by up to 0.03 Å, which is averaged out in the structure that is given."]}, "run_times": {"this_property": ["Our DFT code, r²SCAN+rVV10 single point with Bader charges (14 atoms, 350 k-points, spin-polarised): 3.9 min on 16 vCPUs (AMD EPYC)."]}}